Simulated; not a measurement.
{"reaction": "VOCl3 + Al(N(CH3)2)3 → VO(N(CH3)2)Cl2 + Al(N(CH3)2)2Cl", "what": "Exchange of ligands in the gas: Cl on V changes places with N(CH3)2 on the Al of Al(N(CH3)2)3.", "about": "One reaction of two uncharged molecules in the gas. The first is a precursor for atomic layer or chemical vapour deposition, a fragment of one or the product of its earlier exchanges, and the other a co-reactant, etchant, by-product or radical that it may meet. Such reactions run where doses overlap, and are only analogues of those on a surface. The reaction was listed by rule, so the same pair may react faster in another way, and its molecules may never have been made. Each is taken as a monomer, though some, such as BH3 and many of Al's, dimerise. Formulas show which atoms are joined, and no multiple bonds.", "method": {"program": "PySCF 2.15.1, in Gaussian basis sets with density fitting. Elements beyond Kr have scalar-relativistic core potentials, and lighter ones no relativity.", "search": "The learned potential OrbMol-v2 searched each molecule's shapes, conformers and spins. It sought the path from random guesses with the bonds half made, and by drawing the free molecules together, and followed each saddle down on both sides. Isomers of one complex are taken to interconvert freely.", "structures": "The lowest few forms of each molecule and the lowest path's saddles were relaxed in ωB97X-D3(BJ), in def2-TZVP with def2-SVP on C and H. So were that path's intermediates, and the reactants' complex and the deepest one where the potential binds them by over 34 kJ/mol, in one whole spin. That functional also gave the harmonic vibrations (by finite differences), the dipoles, the Mayer bond orders and the Hirshfeld charges, whose free atoms are spherical, spin-restricted Hartree–Fock ones.", "energies": "Single points on those structures in def2-TZVPD, with no counterpoise correction. ωB97M-V is the main method, and each molecule has the spin that is lowest in it. Open shells are unrestricted, and so is a singlet saddle, pair's complex or molecule with a partly filled d shell, where ωB97X-D3(BJ) finds that lower. Those states were tested for stability only in that functional, from which the others start. The d⁰ molecules of Cr, Ru and Os were tested too, unless a doubt says otherwise, but are taken as open shells only where all four functionals prefer that by 8 kJ/mol or more, since exact exchange favours it. Other singlet molecules are restricted and untested. r²SCAN has no exact exchange, and usually puts barriers too low. Spin–orbit coupling is left out, but for the levels of free O, OH and halogen atoms, which are from separate first-order PBE0 runs in our DFT code.", "thermal_terms": "Ideal gases at 1 bar, of rigid rotors with unscaled harmonic vibrations, each in one conformer. The entropy of modes under about 100 cm⁻¹ is damped by Grimme's formula. All the methods share these terms.", "rates": "Transition-state theory from the free reactants over each saddle, with Eckart's tunnelling. That is in series with their meeting, as hard spheres 5 Å across, and with the products' parting, by detailed balance with such a meeting (or for a single product, with its falling apart at kT/h). They're forward rates, in the limit of high pressure, with any complex in a steady state. An error of 10 kJ/mol changes one eightfold at 300 °C. The shared entropies' error can be tenfold too, and isn't in the spread."}, "known_errors": ["Against measurements on small molecules, ωB97M-V missed three of our five marks. Its reaction enthalpies are off by 7 kJ/mol on average (8%) in 27 cases with no transition metal, which passed, and by 20 (24%) in 14 with one, which missed. Its 16 rates of abstraction are off threefold on average, which passed. Its 12 other rates are off twentyfold, and their changes between like cases by 106%, which missed. The worst are its only two of transition metals: Ti(NMe2)4 with NH3 is ten million times too slow, for no known reason, and Fe(CO)4 with H2, which changes spin, 20,000 times too fast. Its 20 activation energies are off by 7 kJ/mol (42%), which missed. In that order CCSD(T), which lacks that Ti case, is off by 6%, 16%, elevenfold, eightfold and 21%. Four more cases have no calculated rate. Nearly all the rates are of silanes and germanes, and none is of Mo, W, Ru, Rh or Ir, nor of an exchange between centres, a silylation, an addition to an oxo or a transfer of O.", "In 47 random cases with a rate, most of them small, a separate search from other random starts gave one over ten times higher in 1 (2%), by 300,000 times, and over ten times lower in 2.", "DFT refines only the potential's lowest saddle for a stage, unless that fails. "], "molecules": {"VOCl3": {"spin": "singlet", "reacting_bonds": ["V–Cl 2.12 Å, order 1.12"], "charges_e": ["V +0.45"], "dipole_D": 0.34, "symmetry_number": 3}, "Al(N(CH3)2)3": {"spin": "singlet", "reacting_bonds": ["Al–N 1.78 Å, order 1.11"], "charges_e": ["Al +0.58"], "dipole_D": 0.0, "symmetry_number": 6}, "VO(N(CH3)2)Cl2": {"spin": "singlet", "reacting_bonds": ["V–N 1.77 Å, order 1.24"], "charges_e": ["V +0.45"], "dipole_D": 4.99, "symmetry_number": 1}, "Al(N(CH3)2)2Cl": {"spin": "singlet", "reacting_bonds": ["Al–Cl 2.10 Å, order 1.13"], "charges_e": ["Al +0.57"], "dipole_D": 2.26, "symmetry_number": 2}}, "reaction_enthalpy_at_298_K_kJ_mol": {"ωB97M-V": -103.8, "PW6B95-D3(BJ)": -100.0, "PBE0-D3(BJ)": -103.2, "r²SCAN-D4": -100.0, "range": "3.8 kJ/mol, 4% of their mean size", "signs": "agree"}, "of_which_zero_point_kJ_mol": 1.8, "reaction_entropy_at_298_K_J_mol_K": 22.2, "ωB97M-V_reaction_free_energy_at_1_bar_kJ_mol": {"100 °C": -112.0, "200 °C": -114.1, "300 °C": -116.2, "400 °C": -118.3}, "paths": [{"whole_spin": "singlet", "tries": 388, "path": "The lowest found. A lower one may exist.", "another_search": "Those tries were in two searches, of which the other found no path.", "stages": [{"imaginary_mode_cm-1": "70i", "enthalpy_over_the_free_reactants_at_298_K_kJ_mol": {"ωB97M-V": -44.9, "PW6B95-D3(BJ)": -51.8, "PBE0-D3(BJ)": -45.9, "r²SCAN-D4": -45.2, "range": "6.9 kJ/mol, 15% of their mean size", "signs": "agree"}, "of_which_zero_point_kJ_mol": 9.9, "entropy_at_298_K_J_mol_K": -210.0, "parting": ["V–Cl 2.20 Å, order 1.03", "Al–N 1.90 Å, order 0.70"], "forming": ["V–N 2.17 Å, order 0.58", "Al–Cl 3.06 Å, order 0.09"], "charge_on_the_first_reactants_atoms_e": -0.17, "structure_Å": "V 0.00 0.00 0.00; Cl 1.00 0.62 -1.84; Cl -1.98 0.39 -0.88; Cl 1.44 1.10 1.24; O 0.18 -1.54 0.02; Al -2.07 -1.77 1.28; C -4.70 -0.65 0.79; H -4.89 -0.25 -0.23; H -4.34 0.19 1.41; H -5.68 -0.96 1.20; N -3.77 -1.75 0.78; C -4.29 -2.88 0.02; H -5.22 -3.28 0.47; H -4.52 -2.58 -1.02; H -3.55 -3.70 -0.03; C -0.16 -3.91 1.94; H 0.16 -4.09 2.99; H -0.12 -4.89 1.42; H 0.59 -3.27 1.46; N -1.49 -3.34 1.88; C -2.47 -4.25 2.46; H -3.47 -3.80 2.47; H -2.53 -5.20 1.90; H -2.20 -4.50 3.50; C -0.31 -0.63 3.00; H -0.96 -1.00 3.81; H 0.39 -1.42 2.71; H 0.27 0.22 3.38; N -1.14 -0.21 1.84; C -1.88 1.01 2.23; H -1.16 1.81 2.47; H -2.52 1.35 1.42; H -2.49 0.81 3.13"}, {"no_saddle_in_DFT": "The potential has one between an intermediate with both the old and the new bonds and the products' complex. DFT converged no saddle from it.", "electronic_energy_of_the_potentials_saddle_over_the_free_reactants_kJ_mol": {"ωB97M-V": -123.8, "PW6B95-D3(BJ)": -125.2, "PBE0-D3(BJ)": -122.3, "r²SCAN-D4": -123.0, "range": "2.9 kJ/mol, 2% of their mean size", "signs": "agree"}}], "lowest_complexes_found": [{"what": "the products' complex", "enthalpy_over_the_free_reactants_at_298_K_kJ_mol": {"ωB97M-V": -224.4, "PW6B95-D3(BJ)": -220.5, "PBE0-D3(BJ)": -221.6, "r²SCAN-D4": -214.0, "range": "10.4 kJ/mol, 5% of their mean size", "signs": "agree"}, "entropy_at_298_K_J_mol_K": -216.3, "parting": ["V–Cl 4.63 Å, order 0.00", "Al–N 1.93 Å, order 0.62"], "forming": ["V–N 2.07 Å, order 0.67", "Al–Cl 2.13 Å, order 1.16"], "other_bonds_between_the_two": ["V–N 2.07 Å, order 0.68"], "charge_on_the_first_reactants_atoms_e": -0.31}, {"what": "an intermediate with both the old and the new bonds", "enthalpy_over_the_free_reactants_at_298_K_kJ_mol": {"ωB97M-V": -130.9, "PW6B95-D3(BJ)": -132.5, "PBE0-D3(BJ)": -129.8, "r²SCAN-D4": -126.6, "range": "5.9 kJ/mol, 5% of their mean size", "signs": "agree"}, "entropy_at_298_K_J_mol_K": -193.2, "parting": ["V–Cl 2.49 Å, order 0.60", "Al–N 1.98 Å, order 0.54"], "forming": ["V–N 2.00 Å, order 0.75", "Al–Cl 2.23 Å, order 0.70"], "charge_on_the_first_reactants_atoms_e": -0.11}, {"what": "the reactants' complex", "enthalpy_over_the_free_reactants_at_298_K_kJ_mol": {"ωB97M-V": -61.4, "PW6B95-D3(BJ)": -75.2, "PBE0-D3(BJ)": -70.6, "r²SCAN-D4": -79.1, "range": "17.7 kJ/mol, 25% of their mean size", "signs": "agree"}, "entropy_at_298_K_J_mol_K": -196.8, "parting": ["V–Cl 2.15 Å, order 1.16", "Al–N 1.94 Å, order 0.63"], "forming": ["V–N 2.19 Å, order 0.60", "Al–Cl 3.47 Å, order 0.00"], "other_bonds_between_the_two": ["O–Al 1.97 Å, order 0.48"], "charge_on_the_first_reactants_atoms_e": -0.08}]}], "rates": {"°C": [100, 200, 300, 400], "log10_rate_constant_cm3_per_molecule_and_s": {"ωB97M-V": [-11.1, -12.3, -13.0, -13.4], "PW6B95-D3(BJ)": [-10.3, -11.5, -12.4, -12.9], "PBE0-D3(BJ)": [-11.0, -12.2, -12.9, -13.4], "r²SCAN-D4": [-11.1, -12.2, -12.9, -13.4], "range": [0.8, 0.8, 0.6, 0.5]}, "ωB97M-V_log10_chance_per_collision": [-1.5, -2.7, -3.5, -4.0], "ωB97M-V_limited_at_300_°C_by": "a saddle", "ωB97M-V_tunnelling_factor_at_the_highest_saddle": [1.0, 1.0, 1.0, 1.0]}, "doubts": ["Some of these results are doubtful; see the notes after them."], "notes_on_the_results": {"doubts": ["A stage of the singlet path has no saddle in DFT, and its rate takes that stage to be no bottleneck.", "Its highest saddle lies below the free reactants in electronic energy, where transition-state theory overstates the rate. No barrier was sought on the way into the complex before it."]}, "run_times": ["search over shapes, conformers and spins, with the learned potential OrbMol-v2, 3 runs (5 to 20 atoms): 15 to 57 s each on 4 vCPUs (AMD EPYC, Intel Xeon).", "ωB97X-D3(BJ) relaxations and vibrations, and single points in four functionals, in PySCF, 3 runs (5 to 20 atoms): 162 to 1,005 s each on 8 vCPUs (AMD EPYC).", "search over shapes, conformers and spins, with the learned potential OrbMol-v2 (28 atoms): 123 s on 16 vCPUs (AMD EPYC).", "ωB97X-D3(BJ) relaxations and vibrations, and single points in four functionals, in PySCF (28 atoms): 1,302 s on 16 vCPUs (AMD EPYC).", "search for a reaction's path, with the learned potential OrbMol-v2, 2 runs (33 atoms): 2,250 to 2,320 s each on 16 vCPUs (AMD EPYC, Intel Xeon).", "ωB97X-D3(BJ) relaxation of a complex, its vibrations, and single points in four functionals, in PySCF, 5 runs (33 atoms): 5,981 to 14,425 s each on 32 vCPUs (AMD EPYC, Intel Xeon).", "ωB97X-D3(BJ) saddle search and vibrations, and single points in four functionals, in PySCF, 2 runs (33 atoms): 7,011 to 26,351 s each on 32 vCPUs (AMD EPYC)."]}